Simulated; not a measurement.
{"series": "Ag clusters on Mo(110)", "what_changes": "the number of atoms", "about": "These values are gathered from the members' own records, and the series may have further members that aren't given here. A pair of members is compared in the methods that have both. The methods disagree on it if two put it in opposite orders, each by more than any stated margin, and it's otherwise too close to tell if one is within that margin. Signs are counted likewise. A percentage is null where the mean size is within the margin. Agreement between methods doesn't show that they're right.", "quantities": [{"quantity": "binding of the last atom, against a lone adatom, in eV", "methods_and_checks": ["Slab DFT in our DFT code, on the lowest flat and heaped clusters that a search with learned potentials and DFT found. Each semilocal method relaxed those, and any hybrid's or VASP's values are single points. A positive binding is a gain. One that breaks or much stretches a bond of the slab counts as reacted, and is used only where no other was found, or where most clusters react. A cluster is heaped if an atom sits on top of others, or stands over 1.2 Å above one and clearly further from the slab, so an upright one counts. Any other is called flat, and can be tilted, puckered or even three-dimensional. Either may be a saddle. This method missed our own marks against measurements. In r²SCAN+rVV10, dimers' binding on metals had a median error of 47% (0.09 eV; always guessing the measured median gives 34%), too strong in 6 of 14, with the right sign in 10 of 11 changes over 0.1 eV. Lone atoms' binding, nearly all on metals, had a median error of 26% (0.53 eV; always guessing the measured median gives 15%), too strong in 21 of 26, with the right sign in 48 of 62 changes over 0.1 eV. Whether the flat cluster of six is the lower gave the observed wetting in 50 of 59 pairs, and wrongly said 'wets' in 9 and 'does not wet' in 0, while guessing that metals alone are wetted gets 50. No nitride, silica or passivated face was among these. The search can miss a form's lowest cluster, and the slab, its mesh or a sheet's cell can be too small. A search of twice the effort from another seed, on 25 random pairs whose surface mostly stays intact, ended over 0.1 eV lower for 8 of 129 structures and as much higher for 1 (by at most 1.2 eV, or 11% of that one's binding against free atoms). It found 6 forms that the first hadn't, and missed 3. With a denser mesh (and a metal one layer thicker) or a wider sheet, the binding per atom of 12 clusters of four against free atoms moved by at most 0.09 eV (2%). Heaped less flat moved by at most 0.11 eV (10% of its mean size), but for one case whose new search missed the lowest heap, by 2.0 eV."], "members": [{"member": "2 atoms", "r²SCAN+rVV10": 0.12, "RPBE": 0.04, "PBEsol": 0.13}, {"member": "3 atoms", "r²SCAN+rVV10": 0.21, "RPBE": 0.04, "PBEsol": 0.24}, {"member": "4 atoms", "r²SCAN+rVV10": 0.26, "RPBE": 0.09, "PBEsol": 0.27}, {"member": "5 atoms", "r²SCAN+rVV10": 0.28, "RPBE": 0.09, "PBEsol": 0.29}, {"member": "6 atoms", "r²SCAN+rVV10": 0.3, "RPBE": 0.11, "PBEsol": 0.3}], "agreement": {"margin": 0.05, "all methods": {"on_each_member's_sign": {"agree": 3, "disagree": 0, "too_close_to_tell": 2}, "on_each_pair's_order": {"agree": 2, "disagree": 0, "too_close_to_tell": 8}}, "RPBE against r²SCAN+rVV10": {"on_each_member's_sign": {"agree": 3, "disagree": 0, "too_close_to_tell": 2}, "on_each_pair's_order": {"agree": 2, "disagree": 0, "too_close_to_tell": 8}, "mean_difference": -0.16, "mean_absolute_difference_as_percent_of_the_mean_size": 68.4, "mean_absolute_difference_in_changes_between_members_as_percent_of_their_mean_size": 55.8}, "PBEsol against r²SCAN+rVV10": {"on_each_member's_sign": {"agree": 5, "disagree": 0}, "on_each_pair's_order": {"agree": 5, "disagree": 0, "too_close_to_tell": 5}, "mean_difference": 0.012, "mean_absolute_difference_as_percent_of_the_mean_size": 5.1, "mean_absolute_difference_in_changes_between_members_as_percent_of_their_mean_size": 14.0}}}, {"quantity": "energy per atom over the bulk metal, in eV", "methods_and_checks": ["Slab DFT in our DFT code, on the lowest flat and heaped clusters that a search with learned potentials and DFT found. Each semilocal method relaxed those, and any hybrid's or VASP's values are single points. A positive binding is a gain. One that breaks or much stretches a bond of the slab counts as reacted, and is used only where no other was found, or where most clusters react. A cluster is heaped if an atom sits on top of others, or stands over 1.2 Å above one and clearly further from the slab, so an upright one counts. Any other is called flat, and can be tilted, puckered or even three-dimensional. Either may be a saddle. This method missed our own marks against measurements. In r²SCAN+rVV10, dimers' binding on metals had a median error of 47% (0.09 eV; always guessing the measured median gives 34%), too strong in 6 of 14, with the right sign in 10 of 11 changes over 0.1 eV. Lone atoms' binding, nearly all on metals, had a median error of 26% (0.53 eV; always guessing the measured median gives 15%), too strong in 21 of 26, with the right sign in 48 of 62 changes over 0.1 eV. Whether the flat cluster of six is the lower gave the observed wetting in 50 of 59 pairs, and wrongly said 'wets' in 9 and 'does not wet' in 0, while guessing that metals alone are wetted gets 50. No nitride, silica or passivated face was among these. The search can miss a form's lowest cluster, and the slab, its mesh or a sheet's cell can be too small. A search of twice the effort from another seed, on 25 random pairs whose surface mostly stays intact, ended over 0.1 eV lower for 8 of 129 structures and as much higher for 1 (by at most 1.2 eV, or 11% of that one's binding against free atoms). It found 6 forms that the first hadn't, and missed 3. With a denser mesh (and a metal one layer thicker) or a wider sheet, the binding per atom of 12 clusters of four against free atoms moved by at most 0.09 eV (2%). Heaped less flat moved by at most 0.11 eV (10% of its mean size), but for one case whose new search missed the lowest heap, by 2.0 eV."], "members": [{"member": "2 atoms", "r²SCAN+rVV10": 0.04, "RPBE": -0.26, "PBEsol": -0.02}, {"member": "3 atoms", "r²SCAN+rVV10": -0.01, "RPBE": -0.27, "PBEsol": -0.08}, {"member": "4 atoms", "r²SCAN+rVV10": -0.05, "RPBE": -0.28, "PBEsol": -0.11}, {"member": "5 atoms", "r²SCAN+rVV10": -0.07, "RPBE": -0.29, "PBEsol": -0.14}, {"member": "6 atoms", "r²SCAN+rVV10": -0.09, "RPBE": -0.3, "PBEsol": -0.16}], "agreement": {"margin": 0.04, "all methods": {"on_each_member's_sign": {"agree": 3, "disagree": 0, "too_close_to_tell": 2}, "on_each_pair's_order": {"agree": 0, "disagree": 0, "too_close_to_tell": 10}}, "RPBE against r²SCAN+rVV10": {"on_each_member's_sign": {"agree": 3, "disagree": 0, "too_close_to_tell": 2}, "on_each_pair's_order": {"agree": 0, "disagree": 0, "too_close_to_tell": 10}, "mean_difference": -0.244, "mean_absolute_difference_as_percent_of_the_mean_size": 469.2, "mean_absolute_difference_in_changes_between_members_as_percent_of_their_mean_size": 68.8}, "PBEsol against r²SCAN+rVV10": {"on_each_member's_sign": {"agree": 3, "disagree": 0, "too_close_to_tell": 2}, "on_each_pair's_order": {"agree": 6, "disagree": 0, "too_close_to_tell": 4}, "mean_difference": -0.066, "mean_absolute_difference_as_percent_of_the_mean_size": 126.9, "mean_absolute_difference_in_changes_between_members_as_percent_of_their_mean_size": 9.4}}}, {"quantity": "heaped less flat, for the whole cluster (positive if flat is lower), in eV", "methods_and_checks": ["Slab DFT in our DFT code, on the lowest flat and heaped clusters that a search with learned potentials and DFT found. Each semilocal method relaxed those, and any hybrid's or VASP's values are single points. A positive binding is a gain. One that breaks or much stretches a bond of the slab counts as reacted, and is used only where no other was found, or where most clusters react. A cluster is heaped if an atom sits on top of others, or stands over 1.2 Å above one and clearly further from the slab, so an upright one counts. Any other is called flat, and can be tilted, puckered or even three-dimensional. Either may be a saddle. This method missed our own marks against measurements. In r²SCAN+rVV10, dimers' binding on metals had a median error of 47% (0.09 eV; always guessing the measured median gives 34%), too strong in 6 of 14, with the right sign in 10 of 11 changes over 0.1 eV. Lone atoms' binding, nearly all on metals, had a median error of 26% (0.53 eV; always guessing the measured median gives 15%), too strong in 21 of 26, with the right sign in 48 of 62 changes over 0.1 eV. Whether the flat cluster of six is the lower gave the observed wetting in 50 of 59 pairs, and wrongly said 'wets' in 9 and 'does not wet' in 0, while guessing that metals alone are wetted gets 50. No nitride, silica or passivated face was among these. The search can miss a form's lowest cluster, and the slab, its mesh or a sheet's cell can be too small. A search of twice the effort from another seed, on 25 random pairs whose surface mostly stays intact, ended over 0.1 eV lower for 8 of 129 structures and as much higher for 1 (by at most 1.2 eV, or 11% of that one's binding against free atoms). It found 6 forms that the first hadn't, and missed 3. With a denser mesh (and a metal one layer thicker) or a wider sheet, the binding per atom of 12 clusters of four against free atoms moved by at most 0.09 eV (2%). Heaped less flat moved by at most 0.11 eV (10% of its mean size), but for one case whose new search missed the lowest heap, by 2.0 eV."], "members": [{"member": "4 atoms", "r²SCAN+rVV10": 1.07, "RPBE": 0.79, "PBEsol": 1.05}, {"member": "5 atoms", "r²SCAN+rVV10": 0.97, "RPBE": 0.78, "PBEsol": 0.98}, {"member": "6 atoms", "r²SCAN+rVV10": 0.97, "RPBE": 0.75, "PBEsol": 0.98}], "agreement": {"margin": 0.05, "all methods": {"on_each_member's_sign": {"agree": 3, "disagree": 0}, "on_each_pair's_order": {"agree": 0, "disagree": 0, "too_close_to_tell": 3}}, "RPBE against r²SCAN+rVV10": {"on_each_member's_sign": {"agree": 3, "disagree": 0}, "on_each_pair's_order": {"agree": 0, "disagree": 0, "too_close_to_tell": 3}, "mean_difference": -0.23, "mean_absolute_difference_as_percent_of_the_mean_size": 22.9, "mean_absolute_difference_in_changes_between_members_as_percent_of_their_mean_size": 90.0}, "PBEsol against r²SCAN+rVV10": {"on_each_member's_sign": {"agree": 3, "disagree": 0}, "on_each_pair's_order": {"agree": 2, "disagree": 0, "too_close_to_tell": 1}, "mean_difference": 0.0, "mean_absolute_difference_as_percent_of_the_mean_size": 1.3, "mean_absolute_difference_in_changes_between_members_as_percent_of_their_mean_size": 30.0}}}]}